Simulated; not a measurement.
{"series": "Single impacts of F on bare Ru(0001), along the normal, aimed at a point 0.1 Å from the highest Ru atom", "what_changes": "the impact's energy", "about": "These values are gathered from the members' own records, and the series may have further members that aren't given here. A pair of members is compared in the methods that have both. The methods disagree on it if two put it in opposite orders, each by more than any stated margin, and it's otherwise too close to tell if one is within that margin. Signs are counted likewise. A percentage is null where the mean size is within the margin. Agreement between methods doesn't show that they're right.", "quantities": [{"quantity": "the share of its energy that the projectile takes away, in %", "methods_and_checks": ["Each value is from one trajectory of a neutral atom into a slab at rest, by Born–Oppenheimer dynamics in VASP in the functional that is named. It hasn't been checked against measurements. The periodic cells are small, which can change what leaves and the damage. Such cells were tested against much larger ones with Ar, on a learned potential. Where either cell lost an atom off its top, both lost as many in about 70%. The counts of broken bonds differed by 28% of their mean. Bonds are judged by distance."], "members": [{"member": "5 eV", "note": "In r²SCAN: The F is reflected, and keeps 1.27 eV (25.5% of its energy). Nothing else leaves within 106 fs. No bond is left broken or new. Its own record lists a doubt.", "r²SCAN": 25.5}, {"member": "25 eV", "note": "In r²SCAN: The F is reflected, and keeps 11.21 eV (44.9% of its energy). Nothing else leaves within 132 fs. No bond is left broken or new.", "r²SCAN": 44.9}]}, {"quantity": "the projectile's greatest depth beneath the host's highest atom, in Å", "methods_and_checks": ["Each value is from one trajectory of a neutral atom into a slab at rest, by Born–Oppenheimer dynamics in VASP in the functional that is named. It hasn't been checked against measurements."], "members": [{"member": "5 eV", "note": "Its own record lists a doubt.", "r²SCAN": -1.37}, {"member": "25 eV", "r²SCAN": -1.13}]}, {"quantity": "the greatest kinetic energy of any of the slab's atoms, in eV", "methods_and_checks": ["Each value is from one trajectory of a neutral atom into a slab at rest, by Born–Oppenheimer dynamics in VASP in the functional that is named. It hasn't been checked against measurements."], "members": [{"member": "5 eV", "note": "Its own record lists a doubt.", "r²SCAN": 3.82}, {"member": "25 eV", "r²SCAN": 13.58}]}, {"quantity": "the potential energy at the step with the greatest force on the projectile, in eV", "methods_and_checks": ["Single points in VASP on structures from one r²SCAN trajectory for each member, counted from the slab at rest and the projectile far away. All the methods share those structures, and what an impact leaves is partly chance, so their agreement doesn't make a jump between members a trend. No such energy has been checked against a measurement."], "members": [{"member": "5 eV", "note": "Its own record lists a doubt.", "r²SCAN": 3.74, "r²SCAN+rVV10": 3.64, "PBEsol": 3.14, "RPBE": 4.33}, {"member": "25 eV", "r²SCAN": 20.88, "r²SCAN+rVV10": 20.75, "PBEsol": 20.04, "RPBE": 21.55}], "agreement": {"margin": 0.2, "all methods": {"on_each_member's_sign": {"agree": 2, "disagree": 0}, "on_each_pair's_order": {"agree": 1, "disagree": 0}}, "r²SCAN+rVV10 against r²SCAN": {"on_each_member's_sign": {"agree": 2, "disagree": 0}, "on_each_pair's_order": {"agree": 1, "disagree": 0}, "mean_difference": -0.115, "mean_absolute_difference_as_percent_of_the_mean_size": 0.9, "mean_absolute_difference_in_changes_between_members_as_percent_of_their_mean_size": 0.2}, "PBEsol against r²SCAN": {"on_each_member's_sign": {"agree": 2, "disagree": 0}, "on_each_pair's_order": {"agree": 1, "disagree": 0}, "mean_difference": -0.72, "mean_absolute_difference_as_percent_of_the_mean_size": 5.8, "mean_absolute_difference_in_changes_between_members_as_percent_of_their_mean_size": 1.4}, "RPBE against r²SCAN": {"on_each_member's_sign": {"agree": 2, "disagree": 0}, "on_each_pair's_order": {"agree": 1, "disagree": 0}, "mean_difference": 0.63, "mean_absolute_difference_as_percent_of_the_mean_size": 5.1, "mean_absolute_difference_in_changes_between_members_as_percent_of_their_mean_size": 0.5}}}]}